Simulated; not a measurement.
{"formula": "AuIrS2", "space_group": "R-3m", "property": "effective masses", "method": {"name": "r²SCAN without spin–orbit coupling or phonons, as the bare bands' conductivity masses, averaged over each edge's carriers at 300 K", "program": "The DFT code and BoltzTraP2 26.3.1", "known_error": "In our tests against HSE06 with spin–orbit coupling, r²SCAN's mean masses were 8% off for the electrons of 12 semiconductors and 13% off for the holes of nine, which were mostly too light."}, "notes": ["A carrier's mass is the harmonic mean over directions.", "The distance to the next band is the least at one k-point, among the states within 0.1 eV of the edge.", "Coordinates of k are in the reciprocal axes of the conventional cell.", "The remaining notes are on the crystal's structure and ground state.", "The gap in r²SCAN is typically 20 to 30% too narrow, by our tests."], "structure": {"cell": {"a": 3.581, "c": 20.761}, "sites": [["Au", "3a", 0, 0, 0], ["Ir", "3b", 0, 0, 0.5], ["S", "6c", 0, 0, 0.1109]], "relaxed_in": "r²SCAN", "starting_structure": "a guess, made by putting other elements into a known structure and scaling its cell"}, "values": {"electron_mass_mₑ": 0.4, "electron_masses_by_direction_mₑ": {"in the ab plane": 0.46, "along c": 0.32}, "electron_density_of_states_mass_mₑ": 1.4, "effective_density_of_conduction_states_at_300_K_per_cm3": 4.2e+19, "conduction_bottom_at": "near k = (0, 0.31, 0.86)", "distance_to_the_next_conduction_band_eV": 1.95, "hole_mass_mₑ": 0.71, "hole_masses_by_direction_mₑ": {"in the ab plane": 0.96, "along c": 0.47}, "hole_density_of_states_mass_mₑ": 2.8, "effective_density_of_valence_states_at_300_K_per_cm3": 1.2e+20, "valence_top_at": "near k = (0, 0.17, 1.32)", "distance_to_the_next_valence_band_eV": 0.19}, "ground_state": {"method": "r²SCAN", "program": "dft", "energy_above_hull_meV_per_atom": 0, "magnetic_order": "none"}, "notes_on_the_results": {"notes": ["The remaining notes are on the crystal's structure and ground state.", "The crystal's relaxation began in space group P2_1/m with 8 atoms in the primitive cell, and ended within 0.03 Å of the higher symmetry of space group R-3m."]}, "run_times": {"this_property": ["r²SCAN single point with band energies, 7 runs (4 atoms, 196 k-points): from 5 s (bands at 2 k-points) to 14 s (bands at 320 k-points) on 4 vCPUs (AMD EPYC), summing to 58 s.", "BoltzTraP2, band interpolation and Boltzmann transport (4 atoms, 3 bands, 679 irreducible k-points): 49 s on 4 vCPUs (AMD EPYC).", "Together these used 7.1 vCPU-minutes."]}}